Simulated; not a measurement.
{"formula": "K2Be3Se4", "space_group": "P2/c", "property": "effective masses", "method": {"name": "r²SCAN without spin–orbit coupling or phonons, as the bare bands' conductivity masses, averaged over each edge's carriers at 300 K", "program": "The DFT code and BoltzTraP2 26.3.1", "known_error": "In our tests against HSE06 with spin–orbit coupling, r²SCAN's mean masses were 8% off for the electrons of 12 semiconductors and 13% off for the holes of nine, which were mostly too light."}, "notes": ["A carrier's mass is the harmonic mean over directions.", "The distance to the next band is the least at one k-point, among the states within 0.1 eV of the edge.", "Coordinates of k are in the reciprocal axes of the conventional cell.", "The remaining notes are on the crystal's structure and ground state.", "The gap in r²SCAN is typically 20 to 30% too narrow, by our tests."], "caution": "Some of these results are doubtful; see the notes after them.", "values": {"electron_mass_mₑ": 0.46, "electron_masses_by_direction_mₑ": {"along c": 0.38, "along b": 0.39, "normal to the bc plane": 0.73}, "electron_density_of_states_mass_mₑ": 0.47, "effective_density_of_conduction_states_at_300_K_per_cm3": 8e+18, "conduction_bottom_at": "zone-boundary point k = (0.5, 0, 0)", "distance_to_the_next_conduction_band_eV": 0.44, "hole_mass_mₑ": 1.4, "hole_masses_by_direction_mₑ": {"along b": 1.0, "at 2° from c": 1.1, "at 2° from the normal to the bc plane": 3.9}, "hole_density_of_states_mass_mₑ": 3.2, "effective_density_of_valence_states_at_300_K_per_cm3": 1.4e+20, "valence_top_at": "near k = (0.27, 0, −0.09)", "distance_to_the_next_valence_band_eV": 0.01}, "structure": {"cell": {"a": 7.208, "b": 5.452, "c": 10.754, "beta": 111.86}, "sites": [["K", "2a", 0, 0, 0], ["K", "2e", 0, 0.4841, 0.25], ["Be", "2f", 0.5, 0.7495, 0.25], ["Be", "4g", 0.5001, 0.2498, 0.0134], ["Se", "4g", 0.3117, 0.0217, 0.8336], ["Se", "4g", 0.312, 0.4796, 0.5726]], "relaxed_in": "r²SCAN", "starting_structure": "a guess, made by putting other elements into another crystal's structure, and relaxing or resizing it with learned potentials"}, "ground_state": {"method": "r²SCAN", "program": "dft", "energy_above_hull_meV_per_atom": 0, "magnetic_order": "none"}, "notes_on_the_results": {"notes": ["With spin–orbit coupling the valence top is at Γ, so the holes' masses may differ from these."]}, "run_times": {"this_property": ["r²SCAN single point with band energies, 6 runs (18 atoms, 36 k-points): from 8 s (bands at 48 k-points) to 42 s (bands at 320 k-points) on 16 vCPUs, summing to 2.2 min.", "r²SCAN single point with band energies (18 atoms, 36 k-points, bands at 1 k-point): 15 s on 4 vCPUs (Intel Xeon).", "BoltzTraP2, band interpolation and Boltzmann transport (18 atoms, 5 bands, 819 irreducible k-points): 38 s on 4 vCPUs (AMD EPYC).", "Together these used 38 vCPU-minutes."]}}